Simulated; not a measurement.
{"series": "The slip by 1/3[1 -1 0 0] on (0 0 0 1) in hcp Re, by normal strain", "what_changes": "the normal strain", "about": "These values are gathered from the members' own records, and the series may have further members that aren't given here. A pair of members is compared in the methods that have both. The methods disagree on it if two put it in opposite orders, each by more than any stated margin, and it's otherwise too close to tell if one is within that margin. Signs are counted likewise. A percentage is null where the mean size is within the margin. Agreement between methods doesn't show that they're right.", "quantities": [{"quantity": "the highest energy on the straight path, in mJ/m²", "methods_and_checks": [{"for": ["−3% of normal strain", "+3% of normal strain"], "about": "r²SCAN relaxed a member in the DFT code, with plane waves and PAW, and any other functional is a single point on that structure, scaled to its own volume but for HSE06 and TASK. The strain lies along the normal, with the plane's lattice held. Every functional's energy is at r²SCAN's constant normal stress, and counts the work done against that, which is most of the strain's effect, so their agreement on it says little. The energy of slip hasn't been checked against measurements. The effect of strain or of carriers hasn't been checked against measurements."}, {"for": ["none"], "about": "r²SCAN relaxed a member in the DFT code, with plane waves and PAW, and any other functional is a single point on that structure, scaled to its own volume but for HSE06 and TASK. The energy of slip hasn't been checked against measurements."}], "members": [{"member": "−3% of normal strain", "r2SCAN": 753.0, "PBEsol": 832.0, "RPBE": 753.0, "LDA": 861.0}, {"member": "none", "r2SCAN": 662.0, "PBEsol": 741.0, "RPBE": 660.0, "LDA": 762.0}, {"member": "+3% of normal strain", "note": "Bonds far from the fault changed by up to 0.06 Å (2%), so the crystal is soft or unstable, and the energy depends on the cell's height.", "r2SCAN": 548.0, "PBEsol": 629.0, "RPBE": 534.0, "LDA": 643.0}], "agreement": {"margin": 5.0, "all methods": {"on_each_member's_sign": {"agree": 3, "disagree": 0}, "on_each_pair's_order": {"agree": 3, "disagree": 0}}, "PBEsol against r2SCAN": {"on_each_member's_sign": {"agree": 3, "disagree": 0}, "on_each_pair's_order": {"agree": 3, "disagree": 0}, "mean_difference": 79.7, "mean_absolute_difference_as_percent_of_the_mean_size": 12.2, "mean_absolute_difference_in_changes_between_members_as_percent_of_their_mean_size": 1.0}, "RPBE against r2SCAN": {"on_each_member's_sign": {"agree": 3, "disagree": 0}, "on_each_pair's_order": {"agree": 3, "disagree": 0}, "mean_difference": -5.33, "mean_absolute_difference_as_percent_of_the_mean_size": 0.8, "mean_absolute_difference_in_changes_between_members_as_percent_of_their_mean_size": 6.8}, "LDA against r2SCAN": {"on_each_member's_sign": {"agree": 3, "disagree": 0}, "on_each_pair's_order": {"agree": 3, "disagree": 0}, "mean_difference": 101.0, "mean_absolute_difference_as_percent_of_the_mean_size": 15.4, "mean_absolute_difference_in_changes_between_members_as_percent_of_their_mean_size": 6.3}}}]}